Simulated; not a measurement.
{"subject": "Diffusion of F along the (11-22)[1-100] symmetric tilt boundary of Ru (hcp)", "series": ["Solutes and the host's own atoms diffusing along the (11-22)[1-100] symmetric tilt boundary of Ru (hcp), in which the moving element changes", "Diffusion of F along grain boundaries of Ru (hcp), in which the boundary changes", "Diffusion of F along the (11-22)[1-100] symmetric tilt boundary of metals, in which the host changes"], "method": "Plane-wave PAW r²SCAN, at a cutoff of 570 eV, with no spin–orbit coupling, zero-point energy, tunnelling or entropy. The periodic cell has 176 sites and one defect, 10.1 Å from its images. Its size is fixed, as are the atoms at its second boundary, 12.7 Å away. The perfect crystal's cell has 96 sites, and meshes that are about as dense. A learned potential proposed the defect's forms and the hops between them, some of several atoms at once, within about 4.5 Å of the boundary. An optimiser of ours then relaxed on r²SCAN's forces the forms that might be lowest, and the forms and saddles of the lowest routes, aiming at 0.03 eV/Å, on 4 k-points and with a Gaussian smearing of 0.25 eV. Those runs had no spin. Hops in which atoms pass from site to site in a ring round the cell were left out. Each relaxed hop was traced from end to end, in steps that move no atom by more than about 1 Å, so a short one may have no points but its ends and its top. No frequencies were calculated. Each energy is a single point on 25 k-points, with a search for lower electronic states, extrapolated from a smearing of 0.15 eV. There the program solves a few k-points and interpolates to the rest, and the search's trials take a coarser mesh. The other methods are such single points on r²SCAN's deciding structures, on 25 k-points, scaled to their own volume of Ru: PBEsol (510 eV, lengths × 0.9954) and RPBE (510 eV, lengths × 1.0116). Lengths, charges and moments are r²SCAN's. A route is a chain of hops that carries F on without end, at least partly along the named direction, and its migration barrier is its highest point over that defect's lowest form. A guest and its vacancy or extra atom travel together, within about half the cell's width, so routes on which they part are left out. Each activation energy counts from the lowest state in its own cell, so where the boundary binds the mover it can have a higher one than the crystal and still carry more. An activation energy adds the cost of forming that defect from the lowest state of F in the same cell, with the host's atoms taken from or given to the perfect crystal.", "known_errors": "In random cases without a gap, a second search, twice as hard and on another potential, changed the easiest direction's value by 0.03 eV on average (2% of the mean value), and by over 0.1 eV in 4 of 32, and the other direction's by 0.02 eV on average (1% of the mean value), and by over 0.1 eV in 3 of 32. In tests, mostly of metals' grain boundaries, a new search in a cell of about twice the area changed the easiest direction's value by 0.15 eV on average (8% of the mean value), and by over 0.1 eV in 7 of 12, and the other direction's by 0.13 eV on average (6% of the mean value), and by over 0.1 eV in 3 of 11. One ordered boundary or interface at 0 K isn't a real one, which is more disordered and has many routes.", "lab_check": "This sort missed its lab check, of activation energies in metals. Differences between guests in one metal were off by 0.41 eV, or 148% of their measured size. Differences between metals' self-diffusion were off by 0.50 eV, or 54% of their measured size. Most guests' measurements are of the triple product, which includes segregation, and were compared with the route's top over the guest in the perfect crystal. The median of three of our higher-energy boundaries stood for a polycrystal. Each was taken in its easiest direction, though a real polycrystal needs the harder ones too.", "clean_boundary": {"method": "r²SCAN", "crystal": "hcp", "disorientation_deg": 64.8, "energy_J_m2": 0.768, "excess_volume_A": 0.13, "work_of_separation_J_m2": 6.07, "roomiest_hole_radius_A": 2.03, "roomiest_hole_radius_in_the_bulk_A": 1.89, "repeat_in_coincidence_cells": 1, "found_by": "A search of 2,347 trials on interatomic potentials, ranked by the learned PET-MAD, varied the grains' slide, the boundary's number of atoms and its repeat, at the crystal's composition. r²SCAN relaxed the lowest candidates, and this is the lowest of those that ended soundly, or the simplest that ties with it."}, "in_the_perfect_crystal": [{"defect": "F on a site", "searched": {"PET-MAD": {"starts": 5, "forms": 1}, "r²SCAN": {"forms": 1}}, "forms": [{"form": "A", "F": {"neighbours_A": {"Ru": [2.14, 2.15, 2.15]}, "next_atom_beyond_those_A": 2.85, "Voronoi_volume_A3": 13.5, "from_the_nearest_Ru_site_A": 0.73, "Bader_charge_e": -0.68}, "over_the_lowest_form_eV": {"r²SCAN": 0.0}}], "lowest_form_over_the_lowest_state_of_F_here_eV": {"r²SCAN": 0.0, "PBEsol": 0.0, "RPBE": 0.0}}, {"defect": "F in place of Ru, with one Ru vacancy", "not_calculated": "The learned potential put this defect's forms, and any routes that it found, over 1 eV above another's."}, {"defect": "F as an interstitial", "searched": {"PET-MAD": {"starts": 23, "forms": 2, "paths": 28}, "r²SCAN": {"forms": 2, "paths": 4, "further_tops_looked_at": 2}}, "forms": [{"form": "A", "F": {"neighbours_A": {"Ru": [1.93, 1.98, 1.98, 1.98]}, "next_atom_beyond_those_A": 2.79, "Voronoi_volume_A3": 10.5, "Bader_charge_e": -0.7}, "over_the_lowest_form_eV": {"r²SCAN": 0.0}}, {"form": "B", "F": {"neighbours_A": {"Ru": [1.99, 1.99, 1.99, 2.31, 2.32, 2.32]}, "next_atom_beyond_those_A": 3.18, "Voronoi_volume_A3": 9.8, "Bader_charge_e": -0.73}, "over_the_lowest_form_eV": {"r²SCAN": 0.23}}], "lowest_form_over_the_lowest_state_of_F_here_eV": {"r²SCAN": 1.39, "PBEsol": 1.48, "RPBE": 1.5}, "main_hops": [{"hop": 1, "between_forms": ["B", "B"], "atoms_that_move_A": [["F", 2.13]], "F_at_the_top": {"neighbours_A": {"Ru": [1.89, 1.89, 1.89]}, "next_atom_beyond_those_A": 2.69, "Voronoi_volume_A3": 10.0, "Bader_charge_e": -0.7}, "top_over_its_two_ends_eV": {"r²SCAN": [0.32, 0.32]}, "top_over_the_lowest_form_eV": {"r²SCAN": 0.55}}], "lowest_route_in_any_direction": {"hops_in_a_repeat": 2, "repeat_A": 4.26, "highest_hop": 1, "migration_barrier_eV": {"r²SCAN": 0.55, "PBEsol": 0.45, "RPBE": 0.44}}}], "at_the_boundary": [{"defect": "F on a site", "searched": {"PET-MAD": {"starts": 20, "forms": 6}, "r²SCAN": {"forms": 1}}, "forms": [{"form": "A", "F": {"height_A": 0.78, "neighbours_A": {"Ru": [2.1, 2.15]}, "next_atom_beyond_those_A": 2.54, "Voronoi_volume_A3": 14.1, "from_the_nearest_Ru_site_A": 0.72, "Bader_charge_e": -0.7}, "over_the_lowest_form_eV": {"r²SCAN": 0.0}}], "lowest_form_over_the_lowest_state_of_F_here_eV": {"r²SCAN": 0.0, "PBEsol": 0.0, "RPBE": 0.0}}, {"defect": "F in place of Ru, with one Ru vacancy", "not_calculated": "The learned potential put this defect's forms, and any routes that it found, over 1 eV above another's."}, {"defect": "F as an interstitial", "searched": {"PET-MAD": {"starts": 62, "forms": 13, "paths": 200}, "r²SCAN": {"forms": 5, "paths": 7, "further_tops_looked_at": 8}}, "forms": [{"form": "A", "F": {"height_A": 0.73, "neighbours_A": {"Ru": [2.06, 2.07, 2.08, 2.22, 2.24]}, "next_atom_beyond_those_A": 2.66, "Voronoi_volume_A3": 10.6, "Bader_charge_e": -0.73}, "over_the_lowest_form_eV": {"r²SCAN": 0.0}}, {"form": "B", "F": {"height_A": 0.01, "neighbours_A": {"Ru": [2.06, 2.06, 2.08, 2.33, 2.37, 2.37, 2.64, 2.66]}, "next_atom_beyond_those_A": 3.01, "Voronoi_volume_A3": 10.0, "Bader_charge_e": -0.72}, "over_the_lowest_form_eV": {"r²SCAN": 0.03}}, {"form": "C", "F": {"height_A": 0.0, "neighbours_A": {"Ru": [2.06, 2.09, 2.09, 2.09, 2.09]}, "next_atom_beyond_those_A": 3.16, "Voronoi_volume_A3": 11.0, "Bader_charge_e": -0.73}, "over_the_lowest_form_eV": {"r²SCAN": 0.27}}, {"form": "D", "F": {"height_A": 0.56, "neighbours_A": {"Ru": [2.07, 2.08, 2.08, 2.17]}, "next_atom_beyond_those_A": 2.73, "Voronoi_volume_A3": 11.8, "Bader_charge_e": -0.71}, "host_atoms_well_off_their_sites": 1, "over_the_lowest_form_eV": {"r²SCAN": 0.7}}], "lowest_form_over_the_lowest_state_of_F_here_eV": {"r²SCAN": 1.08, "PBEsol": 1.0, "RPBE": 1.13}, "main_hops": [{"hop": 1, "between_forms": ["C", "B"], "atoms_that_move_A": [["F", 1.42]], "F_at_the_top": {"height_A": 0.01, "neighbours_A": {"Ru": [2.05, 2.05, 2.05, 2.06]}, "next_atom_beyond_those_A": 2.42, "Voronoi_volume_A3": 10.0, "Bader_charge_e": -0.74}, "top_over_its_two_ends_eV": {"r²SCAN": [0.35, 0.58]}, "top_over_the_lowest_form_eV": {"r²SCAN": 0.61}}, {"hop": 2, "between_forms": ["B", "C"], "atoms_that_move_A": [["F", 2.47]], "F_at_the_top": {"height_A": 0.0, "neighbours_A": {"Ru": [1.94, 2.0, 2.0]}, "next_atom_beyond_those_A": 2.47, "Voronoi_volume_A3": 11.6, "Bader_charge_e": -0.72}, "top_over_its_two_ends_eV": {"r²SCAN": [0.64, 0.4]}, "top_over_the_lowest_form_eV": {"r²SCAN": 0.67}}, {"hop": 3, "between_forms": ["D", "B"], "atoms_that_move_A": [["F", 1.71], ["Ru", 1.1]], "F_at_the_top": {"height_A": 0.56, "neighbours_A": {"Ru": [2.07, 2.08, 2.08, 2.17]}, "next_atom_beyond_those_A": 2.73, "Voronoi_volume_A3": 11.8, "Bader_charge_e": -0.71}, "top": "Its higher end, as no barrier was found between the two.", "top_over_its_two_ends_eV": {"r²SCAN": [0.0, 0.67]}, "top_over_the_lowest_form_eV": {"r²SCAN": 0.7}}, {"hop": 4, "between_forms": ["D", "B"], "atoms_that_move_A": [["F", 2.55], ["Ru", 1.2]], "F_at_the_top": {"height_A": 0.0, "neighbours_A": {"Ru": [1.98, 2.0, 2.0, 2.06]}, "next_atom_beyond_those_A": 2.7, "Voronoi_volume_A3": 11.0, "Bader_charge_e": -0.73, "moment_muB": 0.01}, "top_over_its_two_ends_eV": {"r²SCAN": [0.7, 1.37]}, "top_over_the_lowest_form_eV": {"r²SCAN": 1.4}}], "lowest_route_along_[1-100]": {"hops_in_a_repeat": 4, "repeat_A": {"[1-100]": 4.68, "[11-2-3]": 5.05}, "highest_hop": 4, "migration_barrier_eV": {"r²SCAN": 1.4, "PBEsol": 1.57, "RPBE": 1.32}}, "lowest_route_along_[11-2-3]": {"hops_in_a_repeat": 4, "repeat_A": {"[1-100]": 0.0, "[11-2-3]": 5.05}, "highest_hop": 2, "migration_barrier_eV": {"r²SCAN": 0.67, "PBEsol": 0.8, "RPBE": 0.62}}}], "result": {"in the perfect crystal": {"carried_in_r²SCAN_by": "F as an interstitial", "activation_energy_eV": {"r²SCAN": 1.94, "PBEsol": 1.92, "RPBE": 1.95}}, "along [1-100]": {"carried_in_r²SCAN_by": "F as an interstitial", "activation_energy_eV": {"r²SCAN": 2.48, "PBEsol": 2.56, "RPBE": 2.45}}, "along [11-2-3]": {"carried_in_r²SCAN_by": "F as an interstitial", "activation_energy_eV": {"r²SCAN": 1.75, "PBEsol": 1.79, "RPBE": 1.75}}, "segregation_energy_eV_negative_if_bound": {"r²SCAN": -0.98, "PBEsol": -0.99, "RPBE": -0.92}, "easiest_top_over_the_lowest_state_in_the_perfect_crystal_eV": {"r²SCAN": 0.77, "PBEsol": 0.81, "RPBE": 0.83}, "easiest_direction_less_the_perfect_crystal_eV": {"r²SCAN": -0.19, "PBEsol": -0.13, "RPBE": -0.2}, "agreement": "The methods agree on the sign. In r²SCAN, PBEsol and RPBE the activation energy is lower along the boundary. They span 0.07 eV, or 35% of the largest.", "with_the_segregation_energy_counted": {"about": "That difference plus the segregation energy is the change in the activation energy of the flux of F, while it's dilute and in equilibrium with the perfect crystal. A strongly bound one soon fills its sites, and then gains less.", "easiest_direction_less_the_perfect_crystal_eV": {"r²SCAN": -1.17, "PBEsol": -1.12, "RPBE": -1.12}, "agreement": "The methods agree on the sign. In r²SCAN, PBEsol and RPBE that flux has a lower activation energy along the boundary. They span 0.05 eV, or 4% of the largest."}, "log10_rates": {"about": "The common logarithm of (kT/h) exp(−E/kT), per second, with that activation energy as E. The prefactor is assumed, and entropies and correlation are left out, so it may be off by a few powers of ten.", "at_100_C": {"easiest direction": {"r²SCAN": -10.7, "PBEsol": -11.3, "RPBE": -10.7, "spread": 0.6}, "perfect crystal": {"r²SCAN": -13.3, "PBEsol": -13.0, "RPBE": -13.4, "spread": 0.4}}, "at_400_C": {"easiest direction": {"r²SCAN": 0.0, "PBEsol": -0.3, "RPBE": 0.0, "spread": 0.3}, "perfect crystal": {"r²SCAN": -1.4, "PBEsol": -1.2, "RPBE": -1.5, "spread": 0.3}}}}, "structures": {"of": "F as an interstitial, at the boundary, relaxed in r²SCAN", "cell_A": [[9.3673, 5.0477, 0.0], [0.0, 10.0955, 0.0], [0.0, 0.0, 25.3809]], "boundary_at_z_A": 12.69, "symbols": "Ru Ru Ru Ru Ru Ru Ru Ru Ru Ru Ru Ru Ru Ru Ru Ru Ru Ru Ru Ru Ru Ru Ru Ru Ru Ru Ru Ru Ru Ru Ru Ru Ru Ru Ru Ru Ru Ru Ru Ru Ru Ru Ru Ru Ru Ru Ru Ru Ru Ru Ru Ru Ru Ru Ru Ru Ru Ru Ru Ru Ru Ru Ru Ru Ru Ru Ru Ru Ru Ru Ru Ru Ru Ru Ru Ru Ru Ru Ru Ru Ru Ru Ru Ru Ru Ru Ru Ru Ru Ru Ru Ru Ru Ru Ru Ru Ru Ru Ru Ru Ru Ru Ru Ru Ru Ru Ru Ru Ru Ru Ru Ru Ru Ru Ru Ru Ru Ru Ru Ru Ru Ru Ru Ru Ru Ru Ru Ru Ru Ru Ru Ru Ru Ru Ru Ru Ru Ru Ru Ru Ru Ru Ru Ru Ru Ru Ru Ru Ru Ru Ru Ru Ru Ru Ru Ru Ru Ru Ru Ru Ru Ru Ru Ru Ru Ru Ru Ru Ru Ru Ru Ru Ru Ru Ru Ru F", "lowest_form_A": [[0.76, 2.33, 0.0], [1.58, 4.86, 0.0], [3.11, 3.06, 1.25], [3.92, 0.54, 1.25], [3.11, 3.06, 24.13], [3.92, 0.54, 24.13], [0.76, 7.38, 0.0], [1.58, 9.9, 0.0], [3.11, 8.11, 1.25], [3.92, 5.59, 1.25], [3.11, 8.11, 24.13], [3.92, 5.59, 24.13], [5.45, 7.38, 0.0], [6.26, 9.9, 0.0], [7.79, 8.11, 1.25], [8.6, 5.59, 1.25], [7.79, 8.11, 24.13], [8.6, 5.59, 24.13], [5.45, 12.43, 0.0], [6.26, 14.95, 0.0], [7.79, 13.16, 1.25], [8.6, 10.64, 1.25], [7.79, 13.16, 24.13], [8.6, 10.64, 24.13], [1.58, 1.25, 2.32], [0.76, 3.77, 2.32], [3.9, 1.96, 3.5], [3.11, 4.49, 3.5], [1.56, 2.68, 4.62], [0.78, 0.16, 4.62], [3.9, 3.42, 5.76], [3.11, 0.89, 5.76], [0.77, 1.6, 6.9], [1.55, 4.13, 6.89], [3.12, 2.34, 8.05], [3.91, 4.89, 8.0], [0.77, 3.06, 9.19], [1.55, 0.52, 9.17], [3.9, 1.24, 10.37], [3.22, 3.78, 10.11], [1.45, 1.81, 11.44], [0.51, 4.58, 11.4], [4.07, 2.64, 12.81], [3.11, 0.19, 12.71], [1.59, 1.97, 13.97], [0.76, 4.55, 13.97], [3.13, 3.81, 15.04], [3.93, 1.28, 15.05], [0.79, 3.09, 16.21], [1.57, 0.56, 16.21], [3.13, 2.37, 17.34], [3.91, 4.89, 17.34], [0.79, 1.63, 18.49], [1.57, 4.15, 18.49], [3.91, 3.43, 19.61], [3.13, 0.91, 19.61], [1.57, 2.7, 20.77], [0.79, 0.18, 20.77], [3.91, 1.98, 21.88], [3.12, 4.5, 21.88], [0.76, 3.78, 23.06], [1.58, 1.25, 23.06], [1.58, 6.3, 2.32], [0.76, 8.82, 2.32], [3.9, 7.02, 3.5], [3.11, 9.54, 3.5], [1.55, 7.74, 4.61], [0.78, 5.21, 4.61], [3.9, 8.47, 5.77], [3.11, 5.95, 5.76], [0.77, 6.65, 6.9], [1.55, 9.17, 6.89], [3.11, 7.4, 8.06], [3.88, 9.91, 8.05], [0.77, 8.1, 9.18], [1.55, 5.58, 9.17], [3.91, 6.31, 10.37], [3.09, 8.82, 10.37], [1.55, 7.0, 11.46], [0.73, 9.51, 11.43], [3.94, 7.8, 12.7], [3.26, 5.39, 12.89], [1.56, 7.06, 13.96], [0.77, 9.56, 13.94], [3.11, 8.85, 15.04], [3.96, 6.34, 15.09], [0.79, 8.14, 16.22], [1.58, 5.62, 16.22], [3.13, 7.42, 17.34], [3.91, 9.93, 17.34], [0.79, 6.68, 18.49], [1.57, 9.2, 18.49], [3.91, 8.49, 19.61], [3.13, 5.96, 19.61], [1.57, 7.74, 20.77], [0.79, 5.22, 20.77], [3.91, 7.02, 21.88], [3.12, 9.55, 21.88], [0.76, 8.82, 23.06], [1.58, 6.3, 23.06], [6.26, 6.3, 2.32], [5.44, 8.82, 2.32], [8.59, 7.01, 3.5], [7.8, 9.54, 3.5], [6.24, 7.73, 4.61], [5.46, 5.21, 4.61], [8.58, 8.47, 5.78], [7.8, 5.95, 5.77], [5.47, 6.67, 6.89], [6.24, 9.18, 6.9], [7.79, 7.39, 8.06], [8.57, 9.91, 8.05], [5.43, 8.1, 9.18], [6.23, 5.59, 9.17], [8.59, 6.3, 10.35], [7.75, 8.85, 10.36], [6.24, 7.02, 11.44], [5.44, 9.55, 11.44], [8.6, 7.75, 12.72], [7.78, 5.24, 12.7], [6.28, 7.05, 13.95], [5.45, 9.56, 13.95], [7.8, 8.86, 15.03], [8.62, 6.33, 15.03], [5.48, 8.14, 16.22], [6.27, 5.62, 16.22], [7.82, 7.42, 17.33], [8.6, 9.94, 17.33], [5.47, 6.68, 18.49], [6.26, 9.2, 18.49], [8.6, 8.48, 19.61], [7.81, 5.96, 19.61], [6.25, 7.74, 20.77], [5.47, 5.22, 20.77], [8.6, 7.02, 21.88], [7.81, 9.55, 21.88], [5.45, 8.82, 23.06], [6.26, 6.3, 23.06], [6.26, 11.34, 2.32], [5.44, 13.86, 2.32], [8.59, 12.06, 3.5], [7.8, 14.59, 3.5], [6.24, 12.78, 4.61], [5.46, 10.26, 4.62], [8.59, 13.52, 5.76], [7.8, 10.99, 5.77], [5.46, 11.7, 6.89], [6.24, 14.23, 6.89], [7.8, 12.44, 8.03], [8.57, 14.96, 8.05], [5.44, 13.15, 9.16], [6.23, 10.64, 9.17], [8.56, 11.4, 10.32], [7.76, 13.89, 10.36], [6.25, 12.07, 11.43], [5.44, 14.59, 11.44], [8.59, 12.8, 12.71], [7.76, 10.28, 12.7], [6.27, 12.08, 13.96], [5.5, 14.63, 13.98], [7.81, 13.89, 15.04], [8.62, 11.39, 15.05], [5.47, 13.19, 16.22], [6.26, 10.66, 16.22], [7.82, 12.46, 17.33], [8.6, 14.99, 17.34], [5.47, 11.72, 18.49], [6.26, 14.24, 18.49], [8.6, 13.53, 19.61], [7.81, 11.01, 19.61], [6.25, 12.79, 20.77], [5.47, 10.27, 20.77], [8.6, 12.07, 21.88], [7.81, 14.6, 21.88], [5.45, 13.87, 23.06], [6.27, 11.35, 23.06], [2.33, 3.78, 11.96]], "top_of_the_easiest_route_A": [[0.76, 2.33, 0.0], [1.58, 4.86, 0.0], [3.11, 3.06, 1.25], [3.92, 0.54, 1.25], [3.11, 3.06, 24.13], [3.92, 0.54, 24.13], [0.76, 7.38, 0.0], [1.58, 9.9, 0.0], [3.11, 8.11, 1.25], [3.92, 5.59, 1.25], [3.11, 8.11, 24.13], [3.92, 5.59, 24.13], [5.45, 7.38, 0.0], [6.26, 9.9, 0.0], [7.79, 8.11, 1.25], [8.6, 5.59, 1.25], [7.79, 8.11, 24.13], [8.6, 5.59, 24.13], [5.45, 12.43, 0.0], [6.26, 14.95, 0.0], [7.79, 13.16, 1.25], [8.6, 10.64, 1.25], [7.79, 13.16, 24.13], [8.6, 10.64, 24.13], [1.58, 1.25, 2.32], [0.76, 3.77, 2.32], [3.91, 1.97, 3.5], [3.12, 4.5, 3.5], [1.56, 2.69, 4.61], [0.78, 0.17, 4.61], [3.9, 3.43, 5.76], [3.12, 0.9, 5.77], [0.78, 1.61, 6.88], [1.56, 4.14, 6.89], [3.12, 2.35, 8.04], [3.91, 4.88, 8.04], [0.78, 3.07, 9.17], [1.56, 0.55, 9.16], [3.9, 1.3, 10.32], [3.15, 3.79, 10.34], [1.61, 1.97, 11.43], [0.86, 4.44, 11.37], [3.93, 2.7, 12.69], [3.12, 0.16, 12.69], [1.61, 1.97, 13.96], [0.86, 4.44, 14.01], [3.14, 3.78, 15.04], [3.9, 1.3, 15.06], [0.78, 3.07, 16.22], [1.56, 0.55, 16.22], [3.12, 2.36, 17.34], [3.91, 4.88, 17.34], [0.78, 1.62, 18.5], [1.56, 4.14, 18.49], [3.91, 3.43, 19.61], [3.12, 0.9, 19.61], [1.56, 2.69, 20.77], [0.78, 0.17, 20.77], [3.91, 1.97, 21.88], [3.12, 4.5, 21.88], [0.76, 3.77, 23.06], [1.58, 1.25, 23.06], [1.58, 6.3, 2.32], [0.76, 8.82, 2.32], [3.91, 7.02, 3.5], [3.12, 9.54, 3.5], [1.56, 7.74, 4.61], [0.78, 5.22, 4.61], [3.9, 8.48, 5.77], [3.12, 5.95, 5.77], [0.78, 6.67, 6.89], [1.56, 9.19, 6.88], [3.12, 7.4, 8.04], [3.9, 9.93, 8.04], [0.77, 8.12, 9.15], [1.58, 5.59, 9.15], [3.92, 6.32, 10.36], [3.06, 8.84, 10.36], [1.56, 7.02, 11.43], [0.78, 9.56, 11.43], [3.9, 7.71, 12.69], [3.11, 5.23, 12.69], [1.56, 7.02, 13.95], [0.78, 9.56, 13.96], [3.06, 8.84, 15.03], [3.92, 6.32, 15.03], [0.77, 8.12, 16.23], [1.58, 5.59, 16.23], [3.12, 7.4, 17.34], [3.9, 9.93, 17.34], [0.78, 6.67, 18.5], [1.56, 9.19, 18.5], [3.91, 8.48, 19.61], [3.12, 5.95, 19.61], [1.56, 7.74, 20.77], [0.78, 5.21, 20.77], [3.91, 7.02, 21.89], [3.12, 9.54, 21.88], [0.76, 8.82, 23.06], [1.58, 6.3, 23.06], [6.26, 6.3, 2.31], [5.45, 8.82, 2.32], [8.59, 7.02, 3.5], [7.8, 9.54, 3.5], [6.24, 7.74, 4.61], [5.47, 5.22, 4.61], [8.59, 8.48, 5.77], [7.8, 5.96, 5.77], [5.46, 6.66, 6.88], [6.25, 9.19, 6.88], [7.81, 7.41, 8.06], [8.59, 9.93, 8.05], [5.47, 8.11, 9.14], [6.25, 5.6, 9.16], [8.61, 6.32, 10.37], [7.79, 8.84, 10.34], [6.26, 7.02, 11.44], [5.29, 9.46, 11.25], [8.66, 7.76, 12.69], [7.8, 5.29, 12.69], [6.26, 7.02, 13.95], [5.29, 9.46, 14.13], [7.79, 8.84, 15.04], [8.61, 6.32, 15.02], [5.47, 8.11, 16.24], [6.25, 5.6, 16.22], [7.81, 7.41, 17.32], [8.59, 9.93, 17.33], [5.46, 6.66, 18.5], [6.25, 9.19, 18.5], [8.59, 8.47, 19.61], [7.8, 5.96, 19.61], [6.24, 7.74, 20.77], [5.47, 5.22, 20.78], [8.59, 7.02, 21.88], [7.8, 9.54, 21.88], [5.45, 8.82, 23.06], [6.26, 6.3, 23.07], [6.26, 11.34, 2.32], [5.45, 13.87, 2.32], [8.59, 12.07, 3.5], [7.8, 14.59, 3.5], [6.24, 12.79, 4.61], [5.47, 10.26, 4.61], [8.59, 13.53, 5.77], [7.81, 11.0, 5.77], [5.46, 11.71, 6.89], [6.25, 14.24, 6.89], [7.8, 12.46, 8.03], [8.59, 14.98, 8.04], [5.47, 13.17, 9.16], [6.26, 10.66, 9.15], [8.62, 11.39, 10.3], [7.8, 13.9, 10.35], [6.24, 12.14, 11.39], [5.46, 14.61, 11.44], [8.61, 12.93, 12.69], [8.44, 10.46, 12.69], [6.25, 12.14, 13.99], [5.46, 14.61, 13.95], [7.8, 13.9, 15.03], [8.62, 11.39, 15.08], [5.46, 13.17, 16.22], [6.26, 10.66, 16.23], [7.8, 12.46, 17.35], [8.59, 14.98, 17.34], [5.46, 11.71, 18.5], [6.25, 14.24, 18.5], [8.59, 13.53, 19.61], [7.81, 11.0, 19.61], [6.25, 12.79, 20.77], [5.46, 10.26, 20.77], [8.59, 12.07, 21.88], [7.8, 14.59, 21.88], [5.45, 13.87, 23.06], [6.26, 11.35, 23.06], [6.54, 10.06, 12.69]]}, "run_times": ["search for forms and paths on the learned potential PET-MAD, 20 runs (95 to 177 atoms): 2 to 1,142 s each on 8 vCPUs (AMD EPYC, Intel Xeon).", "search for forms and paths on the learned potential PET-MAD, 2 runs (175 to 177 atoms): 1,837 to 2,369 s each on 16 vCPUs (AMD EPYC, Intel Xeon).", "force constants on the learned potential PET-MAD, from which DFT's optimiser starts, 10 runs (176 to 177 atoms): 51 to 114 s each on 8 vCPUs (AMD EPYC, Intel Xeon).", "r²SCAN relaxations of forms, paths and saddles in the DFT code, 13 runs (176 to 177 atoms): 10 to 66 s each on one H100.", "r²SCAN single point, with a search for lower electronic states, in the DFT code, 14 runs (96 to 177 atoms): 33 to 126 s each on one H100.", "PBEsol stresses of the perfect crystal, for its lattice, in the DFT code (2 atoms): 13 s on 16 vCPUs (AMD EPYC).", "PBEsol single point, with a search for lower electronic states, in the DFT code, 7 runs (176 to 177 atoms): 31 to 38 s each on one H100.", "RPBE stresses of the perfect crystal, for its lattice, in the DFT code (2 atoms): 13 s on 16 vCPUs (AMD EPYC).", "RPBE single point, with a search for lower electronic states, in the DFT code, 7 runs (176 to 177 atoms): 34 to 45 s each on one H100.", "r²SCAN relaxations of forms, paths and saddles in the DFT code, 8 runs (96 to 97 atoms): 221 to 1,678 s each on 8 vCPUs (AMD EPYC 9755, Intel Xeon).", "PBEsol single point, with a search for lower electronic states, in the DFT code, 4 runs (96 to 97 atoms): 311 to 858 s each on 8 vCPUs (AMD EPYC, AMD EPYC 9755).", "RPBE single point, with a search for lower electronic states, in the DFT code, 4 runs (96 to 97 atoms): 413 to 688 s each on 8 vCPUs (AMD EPYC, AMD EPYC 9755)."]}